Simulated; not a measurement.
{"formula": "Ra2ScNbO6", "space_group": "Fm-3m", "property": "band gap", "method": {"name": "HSE06, without phonons or spin–orbit coupling, but for the values that name the coupling", "program": "dft"}, "notes": ["The change that spin–orbit coupling makes to the gap is from HSE06 made self-consistent with it.", "Coordinates of k are in the reciprocal axes of the conventional cell.", "The remaining notes are on the crystal's structure and ground state.", "Nearly all the compounds of Ra from which the hull is built are copies of like elements' compounds, so a missing competing phase is likelier than usual."], "structure": {"cell": {"a": 8.335}, "sites": [["Ra", "8c", 0.25, 0.25, 0.25], ["Sc", "4a", 0, 0, 0], ["Nb", "4b", 0.5, 0.5, 0.5], ["O", "24e", 0.2582, 0, 0]], "relaxed_in": "r²SCAN", "starting_structure": "a guess, made by putting other elements into another crystal's structure, with its cell estimated from like compounds, by learned potentials and a fit to DFT's volumes"}, "values": {"band_gap_eV": 4.25, "gap_type": "direct", "valence_top_at": "Γ", "conduction_bottom_at": "Γ", "least_direct_gap_eV": 4.25, "band_gap_with_spin_orbit_eV": 4.19, "least_direct_gap_with_spin_orbit_eV": 4.19}, "ground_state": {"method": "r²SCAN", "program": "dft", "energy_above_hull_meV_per_atom": 0, "band_gap_eV": 3.22, "band_gap_with_spin_orbit_eV": 3.2, "magnetic_order": "none"}, "notes_on_the_results": {"notes": ["The conduction bands are as low at a point near k = (0.5, 0, 0), to within 0.01 eV."], "on_the_method": {"known_error": "In our tests on 35 oxides of early transition metals to which it gave over 4 eV, HSE06's gap was always wider than the measured one, mostly an edge of absorption, by 1.0 eV on average."}}, "run_times": {"this_property": ["HSE06 single point with band energies, 2 runs (10 atoms, bands at 2 k-points): 5 s (3×3×3 k-mesh) and 16 s (4×4×4 k-mesh) on 16 vCPUs.", "HSE06+SOC single point with band energies (10 atoms, 3×3×3 k-mesh, bands at 2 k-points): 3.9 min on 32 vCPUs (Intel Xeon).", "Together these used 2.2 vCPU-hours."]}}